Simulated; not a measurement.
{"formula": "Zr2Ti3Al", "space_group": "P-62c", "property": "plasma frequency and Fermi velocity", "method": {"name": "r²SCAN", "program": "The DFT code and BoltzTraP2 26.3.1", "known_error": "In our tests on 28 metals, its plasma frequencies missed the measured ones by 13% in the median and were mostly too high, most of all in the magnets Fe and FeSn, at 1.7 and 2.6 times the measured."}, "notes": ["BoltzTraP2 interpolated the bands from 512 irreducible k-points. The sums over the Fermi surface are at 300 K, without spin–orbit coupling. The plasma frequency is Drude's, unscreened. All electrons are taken to have one mean free path λ, which isn't calculated. Correlations that make electrons heavier are left out."], "values": {"plasma_frequency_eV": 2.18, "rms_fermi_velocity_1e5_m_per_s": 1.82, "resistivity_times_mean_free_path_1e-16_ohm_m2": 20.2, "lowest_plasma_frequency_eV": 1.81, "highest_plasma_frequency_eV": 2.35, "resistivity_times_mean_free_path_along_best_axis_1e-16_ohm_m2": 18.2, "resistivity_times_mean_free_path_along_worst_axis_1e-16_ohm_m2": 26.1}, "structure": {"cell": {"a": 5.307, "c": 9.366}, "sites": [["Zr", "4f", "1/3", "2/3", 0.0294], ["Ti", "6h", 0.3385, 0.0803, 0.25], ["Al", "2a", 0, 0, 0]], "relaxed_in": "r²SCAN", "starting_structure": "a guess, made by putting other elements into another crystal's structure, and relaxing or resizing it with learned potentials"}, "ground_state": {"method": "r²SCAN", "program": "dft", "energy_above_hull_meV_per_atom": 27, "magnetic_order": "none"}, "notes_on_the_results": {"notes": ["The plasma frequency is 2.35 eV in the ab plane and 1.81 along c, with a root mean square of 2.18. On their own k-mesh, these sums have 1.06 states per eV and atom at the Fermi level.", "The resistivity times λ is 18.2 × 10⁻¹⁶ Ω m² in the ab plane and 26.1 along c, with a harmonic mean of 20.2."]}, "run_times": {"this_property": ["r²SCAN single point with band energies (12 atoms, 320 k-points, bands at 36 k-points): 27 s on 4 vCPUs (AMD EPYC).", "r²SCAN single point with band energies, 6 runs (12 atoms, 320 k-points): from 13 s (bands at 80 k-points) to 30 s (bands at 320 k-points) on 16 vCPUs (AMD EPYC), summing to 2.4 min.", "BoltzTraP2, band interpolation and Boltzmann transport, 4 runs (12 atoms, 12 bands): from 4 s (198 irreducible k-points) to 7 s (512 irreducible k-points) on 4 vCPUs (AMD EPYC), summing to 21 s.", "Together these used 42 vCPU-minutes."]}}